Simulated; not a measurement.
{"formula": "Lu4Zr3O12", "space_group": "P1", "property": "surface energy and band edges", "of": {"face": "(2 1 -3)", "terminations": ["Lu4Zr3O12, with Lu4Zr3O12 at 1.82 Å beneath it as cut", "Lu4Zr3O12, with Lu4Zr3O12 at 1.82 Å beneath it as cut"]}, "method": {"name": "r²SCAN on a slab", "program": "dft"}, "notes": ["The cut breaks 9.9 Lu–O (2.16 to 2.69 Å) and 8.3 Zr–O (2.06 to 2.55 Å) bonds per nm², for the two new faces together.", "The slab's two sides end in the same planes, but their atoms may lie differently, so its energy and stress are their means, and any pair of numbers has one for each.", "The slab is bare and stoichiometric. A learned potential (PET-OMat) chose its cut.", "The remaining notes are on the crystal's structure and ground state.", "The gap in r²SCAN is typically 20 to 30% too narrow, by our tests."], "caution": "Some of these results are doubtful; see the notes after them.", "structure": {"cell": {"a": 6.299, "b": 6.316, "c": 6.323, "alpha": 99.11, "beta": 99.59, "gamma": 99.35}, "sites": [["Lu", "1a", 0, 0, 0], ["Lu", "1a", 0.0888, 0.5499, 0.2497], ["Lu", "1a", 0.5334, 0.2961, 0.1751], ["Lu", "1a", 0.7014, 0.8251, 0.469], ["Zr", "1a", 0.2505, 0.0791, 0.5487], ["Zr", "1a", 0.3924, 0.6916, 0.8607], ["Zr", "1a", 0.7807, 0.3843, 0.7216], ["O", "1a", 0.0733, 0.5954, 0.9026], ["O", "1a", 0.2138, 0.256, 0.2942], ["O", "1a", 0.3155, 0.7618, 0.544], ["O", "1a", 0.3358, 0.0069, 0.9359], ["O", "1a", 0.4482, 0.3698, 0.7642], ["O", "1a", 0.4697, 0.6304, 0.1752], ["O", "1a", 0.5707, 0.1211, 0.4586], ["O", "1a", 0.7136, 0.7542, 0.8036], ["O", "1a", 0.817, 0.5025, 0.442], ["O", "1a", 0.8163, 0.2733, 0.0268], ["O", "1a", 0.9744, 0.125, 0.6782], ["O", "1a", 0.9806, 0.8699, 0.2945]], "relaxed_in": "r²SCAN", "starting_structure": "a guess, made by putting other elements into another crystal's structure, and relaxing or resizing it with learned potentials", "slab": {"atoms": 171, "thickness_A": 16.4, "surface_cell": {"a": 8.98, "b": 15.0, "gamma": 101.8}}}, "values": {"mean_surface_energy_J_per_m2": null, "ionisation_energy_eV": null, "electron_affinity_eV": null}, "ground_state": {"method": "r²SCAN", "program": "dft", "energy_above_hull_meV_per_atom": 0, "magnetic_order": "none"}, "notes_on_the_results": {"notes": ["As cut, the slab has an electric field inside, from a polar cut or from charge that passes between its sides, and it wasn't relaxed. Another termination of this face needn't have one. Such a field tilts a slab's levels, and makes its energy depend on its thickness. So its figures are unreliable, and none is given as a value."], "on_the_method": {"known_error": "None applies, since it gives no value."}}, "run_times": {"this_property": ["The learned potential PET-OMat, first guess at the structure, which DFT may not use (19 atoms): 8 s on 4 vCPUs (Intel Xeon).", "The learned potential PET-OMat, screening and relaxations of candidate slabs, 6 runs (at most 128 atoms): from 67 s (1 face) to 10 min (22 faces) on 16 vCPUs, summing to 18 min.", "r²SCAN single point, 14 runs: from 8 s (19 atoms, 84 k-points) to 7.1 min (171 atoms, 6 k-points, cell with vacuum) on 16 vCPUs, summing to 31 min.", "r²SCAN single point (19 atoms, 56 k-points): 26 s on 4 vCPUs (Intel Xeon).", "r²SCAN relaxation in a fixed cell, 2 runs (4 k-points, cell with vacuum): 3.6 min (171 atoms, 7 steps) and 4.4 min (114 atoms, 6 steps) on 16 vCPUs.", "r²SCAN single point with band energies (171 atoms, 6 k-points, bands at 17 k-points, cell with vacuum): 9.4 min on 16 vCPUs (Intel Xeon).", "r²SCAN single point with band energies, 2 runs (19 atoms, bands at 1 k-point): 11 s (3×3×3 k-mesh) and 14 s (36 k-points) on 4 vCPUs (AMD EPYC).", "HSE06 single point with band energies (19 atoms, 3×3×3 k-mesh, bands at 9 k-points): 55 s on 16 vCPUs (Intel Xeon).", "HSE06 single point (114 atoms, 2 k-points, cell with vacuum): 2.2 min on 16 vCPUs (AMD EPYC).", "Together these used 19 vCPU-hours.", "These runs were for 6 cuts of its faces together."]}}